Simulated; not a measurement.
{"subject": "Diffusion of the Mo vacancy along the coincidence interface of tetragonal MoSi2(110) with two sheets of graphene", "series": ["Vacancies, alone or with a guest, diffusing along the coincidence interface of tetragonal MoSi2(110) with two sheets of graphene, in which the moving element changes", "Diffusion of the Mo vacancy along interfaces of MoSi2 (C11b), in which the liner or cap changes"], "method": "Plane-wave PAW r²SCAN+rVV10, at a cutoff of 450 eV, with no spin–orbit coupling, zero-point energy, tunnelling or entropy. The periodic cell has 124 sites and one defect, 9.0 Å from its images. Its size is fixed, as are the atoms at its second interface, 14.6 Å away through the MoSi2 and 6.7 Å on the other side. The sheets were kept from sliding as a whole. The perfect crystal's cell has 81 sites, and meshes that are about as dense. The perfect crystal's lowest form was also relaxed in r²SCAN in a cell of 432 sites. That changes its lowest energy by +0.00 eV in r²SCAN, +0.00 eV in RPBE and -0.01 eV in rev-vdW-DF2, and the segregation energies count from there. r²SCAN+rVV10 takes r²SCAN's change. RPBE+D4 takes RPBE's change. The perfect crystal's barriers are still the smaller cell's. A learned potential proposed the defect's forms and the hops between them, some of several atoms at once, from 4.5 Å into the MoSi2, where heights are negative, to 1.0 Å beyond the interface. An optimiser of ours then relaxed on r²SCAN+rVV10's forces the forms that might be lowest, and the forms and saddles of the lowest routes, aiming at 0.03 eV/Å, on 6 k-points and with a Gaussian smearing of 0.25 eV. Those runs had no spin. For some lesser hop it found only a path that stays under the route's top, and no saddle. Hops in which atoms pass from site to site in a ring round the cell, or that take an antisite about half its width from the rest of the defect, were left out. Each relaxed hop was traced from end to end, in steps that move no atom by more than about 1 Å, so a short one may have no points but its ends and its top. No frequencies were calculated. Each energy is a single point on 36 k-points, with a search for lower electronic states, extrapolated from a smearing of 0.15 eV. There the program solves a few k-points and interpolates to the rest, and the search's trials take a coarser mesh. The other methods are such single points on r²SCAN+rVV10's deciding structures, on 36 k-points, scaled to their own volume of MoSi2: rev-vdW-DF2 (390 eV, lengths × 1.0065) and RPBE+D4 (390 eV, lengths × 0.9919). Lengths, charges and moments are r²SCAN+rVV10's. A route is a chain of hops that carries the defect on without end, at least partly along the named direction, and its migration barrier is its highest point over that defect's lowest form. Either element could hop into the vacancy, making antisites near it (up to three in the search's starts), so the defect is any such group that lacks one Mo atom, and it travels whole. Routes that need a second vacancy are left out. The clean interface has the crystal's composition, and a strongly bound defect may mean that a real one doesn't. Each migration barrier counts from the lowest state in its own cell, so where the interface binds the mover it can have a higher one than the crystal and still carry more.", "known_errors": "In random cases without a gap, a second search, twice as hard and on another potential, changed the easiest direction's value by 0.03 eV on average (2% of the mean value), and by over 0.1 eV in 4 of 32, and the other direction's by 0.02 eV on average (1% of the mean value), and by over 0.1 eV in 3 of 32. In tests, mostly of metals' grain boundaries, a new search in a cell of about twice the area changed the easiest direction's value by 0.15 eV on average (8% of the mean value), and by over 0.1 eV in 7 of 12, and the other direction's by 0.13 eV on average (6% of the mean value), and by over 0.1 eV in 3 of 11. One ordered boundary or interface at 0 K isn't a real one, which is more disordered and has many routes. In MoSi2 and WSi2 a defect's energy can converge slowly with the cell's size. So a weak binding's sign may differ at a lower coverage. ", "lab_check": "This sort missed its lab check, of activation energies along wires' interfaces. Differences between liners or caps were off by 0.39 eV, or 128% of their measured size. Real liners and caps are often amorphous, and ours are crystals.", "clean_interface": {"method": "r²SCAN+rVV10", "surface_cells_of_wire_and_partner": [4, 13], "angle_between_their_shortest_lattice_vectors_deg": 13.9, "wire_strain_percent": 0, "partner_principal_strains_percent": [2.1, 1.8], "wire_thickness_A": 14.6, "partner_thickness_A": 6.7, "wire_atoms_in_a_full_layer": 12, "wire_atoms_added_at_the_interface": 0, "wires_outer_layers": [{"atoms": 12, "spacing_from_the_partners_first_layer_A": 3.38}], "pairs_across_the_interface": {"Mo-C": {"shortest_A": 3.4}, "Si-C": {"shortest_A": 3.37}}, "work_of_separation_J_m2": 0.48, "work_of_parting_one_layer_within_the_wire_J_m2": 4.67, "found_by": "learned potentials' searches over translations and the number of the wire's formula units, with the lowest forms relaxed in r²SCAN+rVV10. The orientation and termination were chosen, and the interface was kept sharp."}, "doubts": ["Some of these results are doubtful; see the notes after them."], "in_the_perfect_crystal": [{"defect": "the Mo vacancy", "searched": {"PET-MAD": {"starts": 284, "forms": 221, "paths": 118}, "r²SCAN+rVV10": {"forms": 8, "paths": 4, "further_tops_looked_at": 3}}, "forms": [{"form": "A", "emptiest_Mo_site_before_it_was_emptied": {"neighbours_A": {"Si": [2.6, 2.6, 2.6, 2.6, 2.6, 2.6, 2.6, 2.6, 2.62, 2.62], "Mo": [3.2, 3.2, 3.2, 3.2]}, "next_atom_beyond_those_A": 4.13, "Voronoi_volume_A3": 13.2}, "nearest_atom_to_that_site_now_A": 2.54, "over_the_lowest_form_eV": {"r²SCAN+rVV10": 0.0}}, {"form": "B", "antisites": ["Si on Mo, 2.6 Å from the empty site"], "element_of_the_empty_site": "Si", "emptiest_Si_site_before_it_was_emptied": {"neighbours_A": {"Si": [2.57, 2.62, 2.62, 2.62, 2.62, 3.2, 3.2, 3.2, 3.2], "Mo": [2.6, 2.6, 2.6, 2.6, 2.62]}, "next_atom_beyond_those_A": 4.1, "Voronoi_volume_A3": 13.3}, "nearest_atom_to_that_site_now_A": 2.42, "over_the_lowest_form_eV": {"r²SCAN+rVV10": 2.77}}, {"form": "C", "antisites": ["Si on Mo, 5.2 Å from the empty site"], "element_of_the_empty_site": "Si", "emptiest_Si_site_before_it_was_emptied": {"neighbours_A": {"Si": [2.57, 2.62, 2.62, 2.62, 2.62, 3.2, 3.2, 3.2, 3.2], "Mo": [2.6, 2.6, 2.6, 2.6, 2.62]}, "next_atom_beyond_those_A": 4.1, "Voronoi_volume_A3": 13.3}, "nearest_atom_to_that_site_now_A": 1.97, "over_the_lowest_form_eV": {"r²SCAN+rVV10": 2.94}}, {"form": "D", "antisites": ["Si on Mo, 4.1 Å from the empty site"], "element_of_the_empty_site": "Si", "emptiest_Si_site_before_it_was_emptied": {"neighbours_A": {"Si": [2.57, 2.62, 2.62, 2.62, 2.62, 3.2, 3.2, 3.2, 3.2], "Mo": [2.6, 2.6, 2.6, 2.6, 2.62]}, "next_atom_beyond_those_A": 4.1, "Voronoi_volume_A3": 13.3}, "nearest_atom_to_that_site_now_A": 2.43, "over_the_lowest_form_eV": {"r²SCAN+rVV10": 3.11}}, {"form": "E", "antisites": ["Si on Mo, 5.2 Å from the empty site"], "element_of_the_empty_site": "Si", "emptiest_Si_site_before_it_was_emptied": {"neighbours_A": {"Si": [2.57, 2.62, 2.62, 2.62, 2.62, 3.2, 3.2, 3.2, 3.2], "Mo": [2.6, 2.6, 2.6, 2.6, 2.62]}, "next_atom_beyond_those_A": 4.1, "Voronoi_volume_A3": 13.3}, "nearest_atom_to_that_site_now_A": 2.46, "over_the_lowest_form_eV": {"r²SCAN+rVV10": 3.13}}, {"form": "F", "antisites": ["Si on Mo, 5.2 Å from the empty site"], "element_of_the_empty_site": "Si", "emptiest_Si_site_before_it_was_emptied": {"neighbours_A": {"Si": [2.57, 2.62, 2.62, 2.62, 2.62, 3.2, 3.2, 3.2, 3.2], "Mo": [2.6, 2.6, 2.6, 2.6, 2.62]}, "next_atom_beyond_those_A": 4.1, "Voronoi_volume_A3": 13.3}, "nearest_atom_to_that_site_now_A": 2.29, "over_the_lowest_form_eV": {"r²SCAN+rVV10": 3.41}}, {"form": "G", "antisites": ["Si on Mo, 3.2 Å from the empty site"], "atoms_between_sites": ["Mo"], "element_of_the_empty_site": "Mo", "emptiest_Mo_site_before_it_was_emptied": {"neighbours_A": {"Si": [2.6, 2.6, 2.6, 2.6, 2.6, 2.6, 2.6, 2.6, 2.62, 2.62], "Mo": [3.2, 3.2, 3.2, 3.2]}, "next_atom_beyond_those_A": 4.13, "Voronoi_volume_A3": 13.2}, "nearest_atom_to_that_site_now_A": 1.99, "over_the_lowest_form_eV": {"r²SCAN+rVV10": 4.83}}, {"form": "H", "antisites": ["Si on Mo, 2.6 Å from the empty site", "Si on Mo, 2.6 Å from the empty site"], "atoms_between_sites": ["Mo"], "element_of_the_empty_site": "Si", "emptiest_Si_site_before_it_was_emptied": {"neighbours_A": {"Si": [2.57, 2.62, 2.62, 2.62, 2.62, 3.2, 3.2, 3.2, 3.2], "Mo": [2.6, 2.6, 2.6, 2.6, 2.62]}, "next_atom_beyond_those_A": 4.1, "Voronoi_volume_A3": 13.3}, "nearest_atom_to_that_site_now_A": 2.28, "over_the_lowest_form_eV": {"r²SCAN+rVV10": 5.29}}], "main_hops": [{"hop": 1, "between_forms": ["H", "G"], "atoms_that_move_A": [["Si", 1.86]], "Si_at_the_top": {"neighbours_A": {"Si": [2.39, 2.45, 2.56, 2.59, 2.82, 2.92, 2.96], "Mo": [2.41, 2.78]}, "next_atom_beyond_those_A": 3.0, "Voronoi_volume_A3": 15.0, "Bader_charge_e": -0.02}, "top": "Its higher end, as no barrier was found between the two.", "top_over_its_two_ends_eV": {"r²SCAN+rVV10": [0.0, 0.46]}, "top_over_the_lowest_form_eV": {"r²SCAN+rVV10": 5.29}}, {"hop": 2, "between_forms": ["G", "A"], "atoms_that_move_A": [["Si", 2.99], ["Mo", 2.0]], "Si_at_the_top": {"neighbours_A": {"Mo": [2.44, 2.87, 2.96], "Si": [2.45, 2.49, 2.61, 2.63, 2.66, 2.67, 2.79, 2.85, 3.04]}, "next_atom_beyond_those_A": 3.49, "Voronoi_volume_A3": 13.7, "Bader_charge_e": 0.04}, "top_over_its_two_ends_eV": {"r²SCAN+rVV10": [1.12, 5.95]}, "top_over_the_lowest_form_eV": {"r²SCAN+rVV10": 5.95}}], "lowest_route_in_any_direction": {"hops_in_a_repeat": 4, "repeat_A": 3.2, "highest_hop": 2, "migration_barrier_eV": {"r²SCAN+rVV10": 5.95, "rev-vdW-DF2": 5.41, "RPBE+D4": 5.6}}}], "at_the_interface": [{"defect": "the Mo vacancy", "searched": {"PET-MAD": {"starts": 791, "forms": 271, "paths": 525}, "r²SCAN+rVV10": {"forms": 52, "paths": 29, "further_tops_looked_at": 47}}, "forms": [{"form": "A", "emptiest_Mo_site_before_it_was_emptied": {"height_A": -1.73, "neighbours_A": {"Si": [2.51, 2.52, 2.59, 2.59, 2.6, 2.6, 2.63, 2.64]}, "next_atom_beyond_those_A": 3.15, "Voronoi_volume_A3": 15.9}, "nearest_atom_to_that_site_now_A": 2.46, "over_the_lowest_form_eV": {"r²SCAN+rVV10": 0.0}}, {"form": "B", "emptiest_Mo_site_before_it_was_emptied": {"height_A": -1.72, "neighbours_A": {"Si": [2.52, 2.52, 2.59, 2.59, 2.59, 2.59, 2.63, 2.64]}, "next_atom_beyond_those_A": 3.16, "Voronoi_volume_A3": 15.8}, "nearest_atom_to_that_site_now_A": 2.47, "over_the_lowest_form_eV": {"r²SCAN+rVV10": 0.04}}, {"form": "C", "emptiest_Mo_site_before_it_was_emptied": {"height_A": -1.72, "neighbours_A": {"Si": [2.52, 2.52, 2.59, 2.59, 2.59, 2.59, 2.63, 2.64]}, "next_atom_beyond_those_A": 3.15, "Voronoi_volume_A3": 15.9}, "nearest_atom_to_that_site_now_A": 2.47, "over_the_lowest_form_eV": {"r²SCAN+rVV10": 0.05}}, {"form": "D", "antisites": ["Si on Mo, 2.6 Å from the empty site"], "element_of_the_empty_site": "Si", "emptiest_Si_site_before_it_was_emptied": {"height_A": -1.68, "neighbours_A": {"Si": [2.54, 2.59, 2.63, 2.64], "Mo": [2.59, 2.59, 2.59, 2.64]}, "next_atom_beyond_those_A": 3.16, "Voronoi_volume_A3": 16.2}, "nearest_atom_to_that_site_now_A": 2.49, "over_the_lowest_form_eV": {"r²SCAN+rVV10": 0.07}}, {"form": "E", "antisites": ["Si on Mo, 2.6 Å from the empty site"], "element_of_the_empty_site": "Si", "emptiest_Si_site_before_it_was_emptied": {"height_A": -1.67, "neighbours_A": {"Si": [2.53, 2.6, 2.65, 2.65], "Mo": [2.59, 2.59, 2.6, 2.63]}, "next_atom_beyond_those_A": 3.17, "Voronoi_volume_A3": 16.2}, "nearest_atom_to_that_site_now_A": 2.5, "over_the_lowest_form_eV": {"r²SCAN+rVV10": 0.09}}, {"form": "F", "antisites": ["Si on Mo, 2.6 Å from the empty site"], "element_of_the_empty_site": "Si", "emptiest_Si_site_before_it_was_emptied": {"height_A": -1.68, "neighbours_A": {"Si": [2.53, 2.6, 2.64, 2.65], "Mo": [2.58, 2.59, 2.6, 2.63]}, "next_atom_beyond_those_A": 3.16, "Voronoi_volume_A3": 16.2}, "nearest_atom_to_that_site_now_A": 2.5, "over_the_lowest_form_eV": {"r²SCAN+rVV10": 0.1}}, {"form": "G", "antisites": ["Si on Mo, 2.6 Å from the empty site"], "element_of_the_empty_site": "Si", "emptiest_Si_site_before_it_was_emptied": {"height_A": -1.68, "neighbours_A": {"Si": [2.54, 2.59, 2.64, 2.64], "Mo": [2.58, 2.59, 2.59, 2.63]}, "next_atom_beyond_those_A": 3.16, "Voronoi_volume_A3": 16.2}, "nearest_atom_to_that_site_now_A": 2.5, "over_the_lowest_form_eV": {"r²SCAN+rVV10": 0.13}}, {"form": "H", "antisites": ["Si on Mo, 2.6 Å from the empty site"], "element_of_the_empty_site": "Si", "emptiest_Si_site_before_it_was_emptied": {"height_A": -1.68, "neighbours_A": {"Si": [2.54, 2.59, 2.64, 2.64], "Mo": [2.58, 2.59, 2.59, 2.63]}, "next_atom_beyond_those_A": 3.16, "Voronoi_volume_A3": 16.2}, "nearest_atom_to_that_site_now_A": 2.5, "over_the_lowest_form_eV": {"r²SCAN+rVV10": 0.14}}, {"form": "I", "antisites": ["Si on Mo, 2.6 Å from the empty site"], "element_of_the_empty_site": "Si", "emptiest_Si_site_before_it_was_emptied": {"height_A": -1.67, "neighbours_A": {"Si": [2.53, 2.6, 2.65, 2.65], "Mo": [2.59, 2.59, 2.6, 2.64]}, "next_atom_beyond_those_A": 3.17, "Voronoi_volume_A3": 16.2}, "nearest_atom_to_that_site_now_A": 2.37, "over_the_lowest_form_eV": {"r²SCAN+rVV10": 0.21}}, {"form": "J", "antisites": ["Si on Mo, 4.5 Å from the empty site"], "atoms_between_sites": ["Mo"], "element_of_the_empty_site": "Mo", "emptiest_Mo_site_before_it_was_emptied": {"height_A": -1.72, "neighbours_A": {"Si": [2.52, 2.52, 2.59, 2.59, 2.6, 2.6, 2.63, 2.64]}, "next_atom_beyond_those_A": 3.15, "Voronoi_volume_A3": 15.9}, "nearest_atom_to_that_site_now_A": 2.15, "over_the_lowest_form_eV": {"r²SCAN+rVV10": 1.15}}, {"form": "K", "antisites": ["Si on Mo, 4.5 Å from the empty site"], "atoms_between_sites": ["Mo"], "element_of_the_empty_site": "Mo", "emptiest_Mo_site_before_it_was_emptied": {"height_A": -1.73, "neighbours_A": {"Si": [2.51, 2.52, 2.59, 2.59, 2.6, 2.6, 2.63, 2.64]}, "next_atom_beyond_those_A": 3.15, "Voronoi_volume_A3": 15.9}, "nearest_atom_to_that_site_now_A": 2.15, "over_the_lowest_form_eV": {"r²SCAN+rVV10": 1.2}}, {"form": "L", "antisites": ["Si on Mo, 4.5 Å from the empty site"], "atoms_between_sites": ["Mo"], "element_of_the_empty_site": "Mo", "emptiest_Mo_site_before_it_was_emptied": {"height_A": -1.72, "neighbours_A": {"Si": [2.52, 2.52, 2.59, 2.59, 2.59, 2.59, 2.63, 2.64]}, "next_atom_beyond_those_A": 3.15, "Voronoi_volume_A3": 15.9}, "nearest_atom_to_that_site_now_A": 2.16, "over_the_lowest_form_eV": {"r²SCAN+rVV10": 1.21}}, {"form": "M", "antisites": ["Si on Mo, 4.5 Å from the empty site"], "atoms_between_sites": ["Mo"], "element_of_the_empty_site": "Mo", "emptiest_Mo_site_before_it_was_emptied": {"height_A": -1.72, "neighbours_A": {"Si": [2.52, 2.52, 2.59, 2.59, 2.59, 2.59, 2.63, 2.64]}, "next_atom_beyond_those_A": 3.15, "Voronoi_volume_A3": 15.9}, "nearest_atom_to_that_site_now_A": 2.22, "over_the_lowest_form_eV": {"r²SCAN+rVV10": 1.57}}], "main_hops": [{"hop": 1, "between_forms": ["M", "C"], "atoms_that_move_A": [["Si", 3.2], ["Si", 2.33], ["Mo", 2.15]], "Si_at_the_top": {"height_A": -1.61, "neighbours_A": {"Si": [2.32, 2.47, 2.64, 2.82, 2.91], "Mo": [2.47, 2.89]}, "next_atom_beyond_those_A": 3.14, "Voronoi_volume_A3": 17.5, "Bader_charge_e": -0.12}, "top_over_its_two_ends_eV": {"r²SCAN+rVV10": [1.08, 2.6]}, "top_over_the_lowest_form_eV": {"r²SCAN+rVV10": 2.64}}, {"hop": 2, "between_forms": ["A", "L"], "atoms_that_move_A": [["Si", 2.9], ["Mo", 2.63]], "Si_at_the_top": {"height_A": -1.61, "neighbours_A": {"Si": [2.31, 2.47, 2.65, 2.82, 2.91], "Mo": [2.47, 2.9]}, "next_atom_beyond_those_A": 3.13, "Voronoi_volume_A3": 17.4, "Bader_charge_e": -0.11}, "top_over_its_two_ends_eV": {"r²SCAN+rVV10": [2.65, 1.44]}, "top_over_the_lowest_form_eV": {"r²SCAN+rVV10": 2.65}}, {"hop": 3, "between_forms": ["K", "G"], "atoms_that_move_A": [["Mo", 2.65]], "Mo_at_the_top": {"height_A": -1.94, "neighbours_A": {"Si": [2.31, 2.36, 2.47, 2.53]}, "next_atom_beyond_those_A": 2.95, "Voronoi_volume_A3": 19.3, "Bader_charge_e": 0.12}, "top_over_its_two_ends_eV": {"r²SCAN+rVV10": [1.46, 2.53]}, "top_over_the_lowest_form_eV": {"r²SCAN+rVV10": 2.66}}, {"hop": 4, "between_forms": ["J", "A"], "atoms_that_move_A": [["Si", 2.9], ["Mo", 2.61]], "Si_at_the_top": {"height_A": -1.57, "neighbours_A": {"Si": [2.34, 2.54, 2.7, 2.71, 3.0], "Mo": [2.59, 2.78]}, "next_atom_beyond_those_A": 3.21, "Voronoi_volume_A3": 18.1, "Bader_charge_e": -0.13}, "top": "A saddle that converged only to 0.17 eV/Å.", "top_over_its_two_ends_eV": {"r²SCAN+rVV10": [1.51, 2.66]}, "top_over_the_lowest_form_eV": {"r²SCAN+rVV10": 2.66}}], "lowest_route_along_[-111]": {"hops_in_a_repeat": 18, "repeat_A": {"[-111]": 4.49, "the normal to [-111]": 7.82}, "highest_hop": 4, "migration_barrier_eV": {"r²SCAN+rVV10": 2.66, "rev-vdW-DF2": 2.3, "RPBE+D4": 2.63}}, "lowest_route_along_the_normal_to_[-111]": {"hops_in_a_repeat": 18, "repeat_A": {"[-111]": 4.49, "the normal to [-111]": 7.82}, "highest_hop": 4, "migration_barrier_eV": {"r²SCAN+rVV10": 2.66, "rev-vdW-DF2": 2.3, "RPBE+D4": 2.63}}}], "result": {"in the perfect crystal": {"migration_barrier_eV": {"r²SCAN+rVV10": 5.95, "rev-vdW-DF2": 5.41, "RPBE+D4": 5.6}}, "along [-111]": {"migration_barrier_eV": {"r²SCAN+rVV10": 2.66, "rev-vdW-DF2": 2.3, "RPBE+D4": 2.63}}, "along the normal to [-111]": {"migration_barrier_eV": {"r²SCAN+rVV10": 2.66, "rev-vdW-DF2": 2.3, "RPBE+D4": 2.63}}, "segregation_energy_eV_negative_if_bound": {"r²SCAN+rVV10": -2.22, "rev-vdW-DF2": -2.04, "RPBE+D4": -2.2}, "easiest_top_over_the_lowest_state_in_the_perfect_crystal_eV": {"r²SCAN+rVV10": 0.45, "rev-vdW-DF2": 0.26, "RPBE+D4": 0.42}, "easiest_direction_less_the_perfect_crystal_eV": {"r²SCAN+rVV10": -3.29, "rev-vdW-DF2": -3.11, "RPBE+D4": -2.98}, "agreement": "The methods agree on the sign. In r²SCAN+rVV10, rev-vdW-DF2 and RPBE+D4 the migration barrier is lower along the interface. They span 0.31 eV, or 9% of the largest.", "with_the_segregation_energy_counted": {"about": "That difference plus the segregation energy is the change in the activation energy of the flux that this defect carries, while it's dilute and in equilibrium with the perfect crystal. A strongly bound one soon fills its sites, and then gains less. Another defect may carry more.", "easiest_direction_less_the_perfect_crystal_eV": {"r²SCAN+rVV10": -5.5, "rev-vdW-DF2": -5.15, "RPBE+D4": -5.18}, "agreement": "The methods agree on the sign. In r²SCAN+rVV10, rev-vdW-DF2 and RPBE+D4 that flux has a lower activation energy along the interface. They span 0.35 eV, or 6% of the largest."}, "log10_rates": {"about": "The common logarithm of (kT/h) exp(−E/kT), per second, with that migration barrier as E. The prefactor is assumed, and entropies and correlation are left out, so it may be off by a few powers of ten. It's for a defect that is already there.", "at_100_C": {"easiest direction": {"r²SCAN+rVV10": -23.0, "rev-vdW-DF2": -18.2, "RPBE+D4": -22.6, "spread": 4.8}, "perfect crystal": {"r²SCAN+rVV10": -67.5, "rev-vdW-DF2": -60.2, "RPBE+D4": -62.7, "spread": 7.3}}, "at_400_C": {"easiest direction": {"r²SCAN+rVV10": -6.8, "rev-vdW-DF2": -4.1, "RPBE+D4": -6.5, "spread": 2.7}, "perfect crystal": {"r²SCAN+rVV10": -31.4, "rev-vdW-DF2": -27.4, "RPBE+D4": -28.8, "spread": 4.0}}}}, "structures": {"of": "the Mo vacancy, at the interface, relaxed in r²SCAN+rVV10", "cell_A": [[9.0194, 0.0, 0.0], [4.4882, 7.8234, 0.0], [0.1431, -0.2157, 21.3268]], "interface_at_z_A": 10.66, "symbols": "Si Si Si Si Si Si Si Si C C C C C C C C C C C C C C C C C C C C C C C C C C Mo Mo Mo Mo Si Si Si Si Si Si Si Si Si Si Si Si Si Si Si Si Si Si Si Si Si Si Si Si Si Si Si Si Si Si Si Si Si Si Si Si Si Si Si Si C C C C C C C C C C C C C C C C C C C C C C C C C C Mo Mo Mo Mo Mo Mo Mo Mo Mo Mo Mo Mo Mo Mo Mo Mo Mo Mo Mo", "lowest_form_A": [[2.82, 0.32, 19.05], [9.53, 1.59, 19.06], [7.34, 0.31, 19.06], [5.02, 1.59, 19.06], [5.07, 4.23, 19.06], [11.77, 5.51, 19.04], [9.58, 4.23, 19.07], [7.26, 5.5, 19.06], [2.66, 0.58, 15.69], [3.69, 1.58, 15.7], [3.34, 2.98, 15.72], [4.38, 3.99, 15.7], [4.03, 5.39, 15.7], [5.07, 6.4, 15.72], [5.08, 1.18, 15.7], [6.12, 2.18, 15.69], [5.77, 3.59, 15.69], [6.81, 4.59, 15.68], [6.46, 5.99, 15.69], [7.5, 7.0, 15.69], [7.51, 1.78, 15.69], [8.55, 2.78, 15.69], [8.2, 4.19, 15.68], [9.24, 5.19, 15.68], [8.88, 6.6, 15.71], [9.92, 7.6, 15.71], [9.94, 2.38, 15.69], [10.97, 3.39, 15.7], [10.62, 4.79, 15.68], [11.66, 5.79, 15.69], [11.31, 7.2, 15.7], [7.86, 0.38, 15.69], [0.23, -0.02, 15.7], [1.27, 0.98, 15.69], [5.04, 6.82, 19.1], [9.53, 6.83, 19.11], [2.79, 2.92, 19.11], [7.3, 2.9, 19.11], [8.43, 6.18, 21.28], [6.14, 7.47, 21.27], [3.92, 6.18, 21.27], [10.65, 7.47, 21.28], [6.19, 2.27, 21.27], [3.9, 3.56, 21.28], [1.68, 2.27, 21.28], [8.41, 3.56, 21.28], [9.41, 4.44, 2.23], [7.14, 5.74, 2.22], [4.9, 4.44, 2.23], [11.65, 5.74, 2.23], [7.17, 0.53, 2.22], [4.89, 1.82, 2.23], [2.66, 0.53, 2.23], [9.41, 1.82, 2.22], [1.53, 2.48, 4.48], [8.27, 3.78, 4.48], [6.03, 2.48, 4.5], [3.76, 3.78, 4.48], [3.77, 6.4, 4.48], [10.52, 7.7, 4.48], [8.27, 6.4, 4.48], [6.01, 7.7, 4.5], [2.69, 0.55, 6.81], [9.42, 1.83, 6.75], [7.19, 0.54, 6.75], [4.86, 1.81, 6.82], [4.89, 4.43, 6.75], [11.64, 5.76, 6.76], [9.4, 4.46, 6.76], [7.12, 5.72, 6.75], [8.22, 6.49, 8.92], [5.99, 7.63, 9.0], [12.79, 6.46, 9.01], [10.46, 7.79, 8.92], [6.09, 2.46, 8.99], [3.64, 3.86, 8.98], [1.51, 2.63, 8.98], [8.22, 3.81, 9.01], [2.66, 0.57, 12.39], [4.05, 0.16, 12.4], [3.35, 2.97, 12.4], [4.74, 2.57, 12.4], [4.03, 5.38, 12.4], [5.42, 4.98, 12.38], [5.09, 1.17, 12.4], [6.48, 0.77, 12.4], [5.78, 3.57, 12.4], [7.16, 3.17, 12.41], [6.46, 5.98, 12.39], [7.85, 5.58, 12.4], [7.51, 1.77, 12.4], [8.9, 1.37, 12.38], [8.2, 4.18, 12.4], [9.59, 3.78, 12.39], [8.89, 6.58, 12.41], [10.28, 6.18, 12.4], [9.94, 2.37, 12.39], [2.31, 1.97, 12.39], [10.63, 4.78, 12.39], [3.0, 4.38, 12.4], [11.31, 7.19, 12.41], [12.7, 6.78, 12.4], [0.23, -0.04, 12.4], [6.11, 7.39, 12.39], [6.16, 4.87, 21.31], [10.68, 4.87, 21.31], [3.92, 0.96, 21.31], [8.43, 0.96, 21.31], [7.15, 3.13, 2.23], [2.64, 3.14, 2.22], [9.4, 7.04, 2.22], [4.89, 7.04, 2.23], [8.29, 1.18, 4.48], [3.77, 1.18, 4.47], [10.53, 5.09, 4.49], [6.02, 5.09, 4.48], [4.91, 7.06, 6.74], [9.39, 7.05, 6.69], [2.64, 3.14, 6.73], [7.14, 3.12, 6.73], [5.95, 5.04, 8.91], [10.47, 5.2, 8.9], [8.36, 1.21, 8.9]], "top_of_the_easiest_route_A": [[2.82, 0.32, 19.05], [9.53, 1.59, 19.06], [7.34, 0.31, 19.06], [5.02, 1.59, 19.06], [5.07, 4.23, 19.06], [11.77, 5.51, 19.04], [9.58, 4.23, 19.07], [7.26, 5.5, 19.06], [2.66, 0.58, 15.69], [3.69, 1.58, 15.7], [3.34, 2.98, 15.72], [4.38, 3.99, 15.7], [4.03, 5.39, 15.7], [5.07, 6.4, 15.72], [5.08, 1.18, 15.7], [6.12, 2.18, 15.69], [5.77, 3.59, 15.69], [6.81, 4.59, 15.68], [6.46, 5.99, 15.69], [7.5, 7.0, 15.69], [7.51, 1.78, 15.69], [8.55, 2.78, 15.69], [8.2, 4.19, 15.68], [9.24, 5.19, 15.68], [8.88, 6.6, 15.71], [9.92, 7.6, 15.71], [9.94, 2.38, 15.69], [10.97, 3.39, 15.7], [10.62, 4.79, 15.68], [11.66, 5.79, 15.69], [11.31, 7.2, 15.7], [7.86, 0.38, 15.69], [0.23, -0.02, 15.7], [1.27, 0.98, 15.69], [5.04, 6.82, 19.1], [9.53, 6.83, 19.11], [2.79, 2.92, 19.11], [7.3, 2.9, 19.11], [8.43, 6.18, 21.27], [6.14, 7.47, 21.26], [3.92, 6.18, 21.26], [10.65, 7.47, 21.26], [6.19, 2.27, 21.27], [3.9, 3.56, 21.27], [1.68, 2.28, 21.26], [8.41, 3.56, 21.27], [9.41, 4.44, 2.23], [7.14, 5.74, 2.23], [4.9, 4.45, 2.23], [11.64, 5.74, 2.22], [7.16, 0.53, 2.2], [4.89, 1.83, 2.2], [2.66, 0.53, 2.21], [9.41, 1.83, 2.19], [1.52, 2.49, 4.46], [8.26, 3.79, 4.5], [6.03, 2.5, 4.45], [3.75, 3.79, 4.49], [3.76, 6.4, 4.48], [10.48, 7.68, 4.42], [8.28, 6.41, 4.51], [5.99, 7.7, 4.47], [2.64, 0.56, 6.71], [9.35, 1.83, 6.7], [7.14, 0.51, 6.47], [4.89, 1.85, 6.69], [4.9, 4.48, 6.74], [11.62, 5.73, 6.81], [9.41, 4.44, 6.78], [7.14, 5.78, 6.78], [8.37, 6.27, 9.02], [5.33, 7.9, 9.07], [12.7, 6.26, 9.17], [4.46, 0.71, 9.09], [6.19, 2.79, 9.3], [3.88, 3.86, 8.93], [2.33, 2.1, 9.05], [8.3, 3.72, 8.98], [2.66, 0.57, 12.42], [4.05, 0.17, 12.43], [3.35, 2.98, 12.42], [4.74, 2.57, 12.43], [4.04, 5.38, 12.42], [5.43, 4.98, 12.42], [5.09, 1.17, 12.44], [6.48, 0.77, 12.44], [5.78, 3.58, 12.44], [7.16, 3.17, 12.44], [6.46, 5.98, 12.41], [7.85, 5.58, 12.42], [7.52, 1.77, 12.45], [8.9, 1.37, 12.44], [8.2, 4.18, 12.42], [9.59, 3.78, 12.41], [8.89, 6.59, 12.42], [10.28, 6.19, 12.41], [9.94, 2.37, 12.42], [2.31, 1.97, 12.42], [10.63, 4.78, 12.39], [3.0, 4.38, 12.41], [11.32, 7.19, 12.43], [12.7, 6.79, 12.44], [0.24, -0.03, 12.44], [6.11, 7.39, 12.42], [6.16, 4.87, 21.31], [10.67, 4.87, 21.31], [3.92, 0.96, 21.31], [8.43, 0.96, 21.31], [7.15, 3.14, 2.22], [2.64, 3.14, 2.22], [9.39, 7.04, 2.21], [4.88, 7.04, 2.22], [8.28, 1.19, 4.43], [3.77, 1.18, 4.46], [10.52, 5.09, 4.49], [6.02, 5.1, 4.5], [4.85, 7.08, 6.71], [9.39, 7.1, 6.75], [2.64, 3.12, 6.69], [7.14, 3.15, 6.74], [6.02, 5.24, 8.91], [10.56, 4.89, 8.94], [11.51, 8.42, 8.78]]}, "notes_on_the_results": {"doubts": ["For the Mo vacancy, in the perfect crystal: in RPBE+D4, the program warns that its dispersion energy at its highest point in any direction may not compare with other structures'."]}, "run_times": ["r²SCAN+rVV10 stresses of the perfect crystal, for its lattice, in the DFT code (3 atoms): 45 s on 16 vCPUs (AMD EPYC).", "search for forms and paths on the learned potential PET-MAD, 2 runs (123 atoms): 106 to 8,151 s each on 16 vCPUs (AMD EPYC).", "r²SCAN+rVV10 relaxations of forms, paths and saddles in the DFT code, 90 runs (80 to 123 atoms): 47 to 7,135 s each on 8 vCPUs (AMD EPYC, AMD EPYC 9755, Intel Xeon).", "search for forms and paths on the learned potential PET-MAD, 25 runs (80 to 123 atoms): 4 to 2,035 s each on 8 vCPUs (AMD EPYC, Intel Xeon).", "r²SCAN+rVV10 single point, with a search for lower electronic states, in the DFT code, 27 runs (80 to 124 atoms): 287 to 1,258 s each on 8 vCPUs (AMD EPYC, AMD EPYC 9755, Intel Xeon).", "r²SCAN+rVV10 single point, with a search for lower electronic states, in the DFT code, in which at least one calculation stopped for want of memory (123 atoms): 1,156 s on 8 vCPUs (AMD EPYC 9755).", "r²SCAN+rVV10 single point, with a search for lower electronic states, in the DFT code (123 atoms): 36 s on one H100.", "rev-vdW-DF2 stresses of the perfect crystal, for its lattice, in the DFT code (3 atoms): 36 s on 16 vCPUs (Intel Xeon).", "rev-vdW-DF2 single point, with a search for lower electronic states, in the DFT code, 10 runs (80 to 124 atoms): 110 to 527 s each on 8 vCPUs (AMD EPYC, Intel Xeon).", "RPBE+D4 stresses of the perfect crystal, for its lattice, in the DFT code (3 atoms): 41 s on 16 vCPUs (AMD EPYC).", "RPBE+D4 single point, with a search for lower electronic states, in the DFT code, 8 runs (80 to 124 atoms): 164 to 655 s each on 8 vCPUs (AMD EPYC, Intel Xeon).", "r²SCAN relaxation (80 atoms): 47 s on 8 vCPUs (AMD EPYC).", "r²SCAN single point, with a search for lower electronic states, in the DFT code, 2 runs (80 to 81 atoms): 213 to 231 s each on 8 vCPUs (AMD EPYC).", "PBEsol stresses of the perfect crystal, for its lattice, in the DFT code (3 atoms): 20 s on 16 vCPUs (AMD EPYC).", "PBEsol single point, with a search for lower electronic states, in the DFT code, 2 runs (80 to 81 atoms): 78 to 147 s each on 8 vCPUs (AMD EPYC, Intel Xeon).", "RPBE stresses of the perfect crystal, for its lattice, in the DFT code (3 atoms): 19 s on 16 vCPUs (AMD EPYC).", "RPBE single point, with a search for lower electronic states, in the DFT code, 2 runs (80 to 81 atoms): 91 to 99 s each on 8 vCPUs (AMD EPYC).", "r²SCAN relaxation (431 atoms): 21 s on one H100.", "r²SCAN single point, with a search for lower electronic states, in the DFT code, 2 runs (431 to 432 atoms): 69 to 71 s each on one H100.", "PBEsol single point, with a search for lower electronic states, in the DFT code, 2 runs (431 to 432 atoms): 27 to 35 s each on one H100.", "RPBE single point, with a search for lower electronic states, in the DFT code, 2 runs (431 to 432 atoms): 32 s each on one H100.", "rev-vdW-DF2 single point, with a search for lower electronic states, in the DFT code, 2 runs (431 to 432 atoms): 30 to 34 s each on one H100."]}